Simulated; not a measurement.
{"series": "Core-level shifts of Ir in monoclinic HfO₂", "what_changes": "its site, its partner and the charge", "about": "These values are gathered from the members' own records, and the series may have further members that aren't given here. A pair of members is compared in the methods that have both. The methods disagree on it if two put it in opposite orders, each by more than any stated margin, and it's otherwise too close to tell if one is within that margin. Signs are counted likewise. A percentage is null where the mean size is within the margin. Agreement between methods doesn't show that they're right.", "quantities": [{"quantity": "its Ir 4f shift, against the line of Ir_Hf(-1) in the same crystal, in eV", "methods_and_checks": ["Each is a ΔSCF shift in VASP, with a whole core hole, on r²SCAN's structure in a cell of 144 sites, and is positive for a higher binding energy. A small v is a vacancy. This method missed its lab check: r²SCAN's shifts of hosts' atoms were a mean 56% off those measured for the same bonds at surfaces, at interfaces and in films, mostly too large at charged defects and too small at neutral ones, and its shifts of guests were 89% off. That of Si–H in silicon had the wrong sign, and no metal's line was checked. Ir's PAW file holds its 5s and 5p shells frozen. It wasn't tested, but in our tests on gas molecules such files made W's and Pt's 4f shifts 31 and 4% larger than all-electron ΔSCF's in PySCF."], "members": [{"member": "Ir_Hf(-3)", "note": "The Ir has 4 O at 2.01 to 2.08 Å and 1 Hf at 2.66 Å.", "r²SCAN": -2.58, "HSE06": -3.01, "PBEsol": -2.31}, {"member": "Ir_i(+1)", "note": "The Ir has 4 O at 2.05 to 2.06 Å and 2 Hf at 2.54 Å.", "r²SCAN": -0.8, "HSE06": -1.14, "PBEsol": -0.6}, {"member": "Ir_i(+3)", "note": "The Ir has 6 O at 2.03 to 2.17 Å and 2 Hf at 2.60 Å.", "r²SCAN": 2.04, "HSE06": 2.05, "PBEsol": 2.01}, {"member": "Ir_i(-1)", "note": "The Ir has 4 O at 2.00 to 2.55 Å and 5 Hf at 2.59 to 2.80 Å.", "r²SCAN": -2.62, "HSE06": -3.16, "PBEsol": -2.29}], "agreement": {"margin": 0.1, "all methods": {"on_each_member's_sign": {"agree": 4, "disagree": 0}, "on_each_pair's_order": {"agree": 5, "disagree": 0, "too_close_to_tell": 1}}, "HSE06 against r²SCAN": {"on_each_member's_sign": {"agree": 4, "disagree": 0}, "on_each_pair's_order": {"agree": 5, "disagree": 0, "too_close_to_tell": 1}, "mean_difference": -0.325, "mean_absolute_difference_as_percent_of_the_mean_size": 16.4, "mean_absolute_difference_in_changes_between_members_as_percent_of_their_mean_size": 11.0}, "PBEsol against r²SCAN": {"on_each_member's_sign": {"agree": 4, "disagree": 0}, "on_each_pair's_order": {"agree": 5, "disagree": 0, "too_close_to_tell": 1}, "mean_difference": 0.192, "mean_absolute_difference_as_percent_of_the_mean_size": 10.3, "mean_absolute_difference_in_changes_between_members_as_percent_of_their_mean_size": 7.3}}}]}